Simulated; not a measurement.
{"reaction": "WOF4 + SiH3 → WOF3 + SiH3F", "what": "Abstraction in the gas: SiH3 takes F from W.", "about": "One reaction of two uncharged molecules in the gas. The first is a precursor for atomic layer or chemical vapour deposition, a fragment of one or the product of its earlier exchanges, and the other a co-reactant, etchant, by-product or radical that it may meet. Such reactions run where doses overlap, and are only analogues of those on a surface. The reaction was listed by rule, so the same pair may react faster in another way, and its molecules may never have been made. Each is taken as a monomer, though some, such as BH3 and many of Al's, dimerise. Formulas show which atoms are joined, and no multiple bonds.", "method": {"program": "PySCF 2.15.1, in Gaussian basis sets with density fitting. Elements beyond Kr have scalar-relativistic core potentials, and lighter ones no relativity.", "search": "The learned potential OrbMol-v2 searched each molecule's shapes, conformers and spins. It sought the path from random guesses with the bonds half made, and by drawing the free molecules together, and followed each saddle down on both sides. Isomers of one complex are taken to interconvert freely.", "structures": "The lowest few forms of each molecule and the lowest path's saddles were relaxed in ωB97X-D3(BJ), in def2-TZVP with def2-SVP on C and H. So were that path's intermediates, and the reactants' complex and the deepest one where the potential binds them by over 34 kJ/mol, in one whole spin. That functional also gave the harmonic vibrations (by finite differences), the dipoles, the Mayer bond orders and the Hirshfeld charges, whose free atoms are spherical, spin-restricted Hartree–Fock ones.", "energies": "Single points on those structures in def2-TZVPD, with no counterpoise correction. ωB97M-V is the main method, and each molecule has the spin that is lowest in it. Open shells are unrestricted, and so is a singlet saddle, pair's complex or molecule with a partly filled d shell, where ωB97X-D3(BJ) finds that lower. Those states were tested for stability only in that functional, from which the others start. The d⁰ molecules of Cr, Ru and Os were tested too, unless a doubt says otherwise, but are taken as open shells only where all four functionals prefer that by 8 kJ/mol or more, since exact exchange favours it. Other singlet molecules are restricted and untested. r²SCAN has no exact exchange, and usually puts barriers too low. Spin–orbit coupling is left out, but for the levels of free O, OH and halogen atoms, which are from separate first-order PBE0 runs in our DFT code.", "CCSD(T)": "On restricted Hartree–Fock orbitals with a frozen core, in def2-TZVPP, plus MP2's change on going to def2-QZVPP. It isn't extrapolated to a complete basis. Transition metals' outer s and p shells, and the d shells of Ga to Br and In to I, are correlated in these valence bases with no counterpoise correction, which overbinds their saddles and complexes (by up to 26 kJ/mol, or 39%, in a few tests in MP2).", "thermal_terms": "Ideal gases at 1 bar, of rigid rotors with unscaled harmonic vibrations, each in one conformer. The entropy of modes under about 100 cm⁻¹ is damped by Grimme's formula. All the methods share these terms.", "rates": "Transition-state theory from the free reactants over each saddle, with Eckart's tunnelling. That is in series with their meeting, as hard spheres 5 Å across, and with the products' parting, by detailed balance with such a meeting (or for a single product, with its falling apart at kT/h). They're forward rates, in the limit of high pressure, with any complex in a steady state. An error of 10 kJ/mol changes one eightfold at 300 °C. The shared entropies' error can be tenfold too, and isn't in the spread."}, "known_errors": ["Against measurements on small molecules, ωB97M-V missed three of our five marks. Its reaction enthalpies are off by 7 kJ/mol on average (8%) in 27 cases with no transition metal, which passed, and by 20 (24%) in 14 with one, which missed. Its 16 rates of abstraction are off threefold on average, which passed. Its 12 other rates are off twentyfold, and their changes between like cases by 106%, which missed. The worst are its only two of transition metals: Ti(NMe2)4 with NH3 is ten million times too slow, for no known reason, and Fe(CO)4 with H2, which changes spin, 20,000 times too fast. Its 20 activation energies are off by 7 kJ/mol (42%), which missed. In that order CCSD(T), which lacks that Ti case, is off by 6%, 16%, elevenfold, eightfold and 21%. Four more cases have no calculated rate. Nearly all the rates are of silanes and germanes, and none is of Mo, W, Ru, Rh or Ir, nor of an exchange between centres, a silylation, an addition to an oxo or a transfer of O.", "In 47 random cases with a rate, most of them small, a separate search from other random starts gave one over ten times higher in 1 (2%), by 300,000 times, and over ten times lower in 2.", "DFT refines only the potential's lowest saddle for a stage, unless that fails. "], "molecules": {"WOF4": {"spin": "singlet", "reacting_bonds": ["W–F 1.85 Å, order 1.02"], "charges_e": ["W +1.01"], "dipole_D": 0.39, "symmetry_number": 4}, "SiH3": {"spin": "doublet", "dipole_D": 0.01, "symmetry_number": 3}, "WOF3": {"spin": "doublet", "charges_e": ["W +0.91"], "dipole_D": 0.62, "symmetry_number": 1}, "SiH3F": {"spin": "singlet", "reacting_bonds": ["Si–F 1.61 Å, order 1.06"], "charges_e": ["Si +0.43"], "dipole_D": 1.32, "symmetry_number": 3}}, "reaction_enthalpy_at_298_K_kJ_mol": {"ωB97M-V": -100.7, "PW6B95-D3(BJ)": -89.8, "PBE0-D3(BJ)": -78.1, "r²SCAN-D4": -55.5, "CCSD(T)": -87.8, "range": "45.2 kJ/mol, 55% of their mean size", "signs": "agree"}, "of_which_zero_point_kJ_mol": 6.3, "reaction_entropy_at_298_K_J_mol_K": 31.3, "ωB97M-V_reaction_free_energy_at_1_bar_kJ_mol": {"100 °C": -112.1, "200 °C": -114.6, "300 °C": -116.9, "400 °C": -119.1}, "paths": [{"whole_spin": "doublet", "tries": 264, "path": "The lowest found. A lower one may exist.", "stages": [{"saddle_between": "the reactants' complex and the products' complex, by descents in DFT", "imaginary_mode_cm-1": "200i", "enthalpy_over_the_free_reactants_at_298_K_kJ_mol": {"ωB97M-V": 18.6, "PW6B95-D3(BJ)": 9.6, "PBE0-D3(BJ)": 14.7, "r²SCAN-D4": 13.9, "CCSD(T)": 24.6, "range": "15.0 kJ/mol, 92% of their mean size", "signs": "agree"}, "of_which_zero_point_kJ_mol": 8.0, "entropy_at_298_K_J_mol_K": -147.9, "parting": ["W–F 2.00 Å, order 0.63"], "forming": ["Si–F 2.16 Å, order 0.29"], "other_bonds_between_the_two": ["W–Si 2.79 Å, order 0.43"], "charge_on_the_first_reactants_atoms_e": -0.12, "spin_on_them": 0.53, "structure_Å": "W 0.00 0.00 0.00; F 1.71 -0.90 0.49; F -1.35 0.94 -0.84; F -0.36 -1.44 -1.11; F 0.83 1.62 0.38; O -0.62 -0.48 1.48; Si 2.36 -0.21 -1.46; H 3.47 0.50 -0.80; H 2.64 -1.61 -1.83; H 1.88 0.56 -2.65"}], "lowest_complexes_found": [{"what": "the products' complex", "enthalpy_over_the_free_reactants_at_298_K_kJ_mol": {"ωB97M-V": -157.4, "PW6B95-D3(BJ)": -142.7, "PBE0-D3(BJ)": -125.1, "r²SCAN-D4": -99.2, "range": "58.2 kJ/mol, 44% of their mean size", "signs": "agree"}, "entropy_at_298_K_J_mol_K": -120.5, "parting": ["W–F 2.22 Å, order 0.24"], "forming": ["Si–F 1.67 Å, order 0.81"], "charge_on_the_first_reactants_atoms_e": -0.3, "spin_on_them": 0.99}, {"what": "the reactants' complex", "enthalpy_over_the_free_reactants_at_298_K_kJ_mol": {"ωB97M-V": -14.9, "PW6B95-D3(BJ)": -24.3, "PBE0-D3(BJ)": -23.1, "r²SCAN-D4": -22.8, "range": "9.4 kJ/mol, 44% of their mean size", "signs": "agree"}, "entropy_at_298_K_J_mol_K": -127.6, "parting": ["W–F 1.86 Å, order 1.00"], "forming": ["Si–F 3.19 Å, order 0.00"], "other_bonds_between_the_two": ["W–Si 3.13 Å, order 0.21"], "charge_on_the_first_reactants_atoms_e": -0.14, "spin_on_them": 0.27}]}], "rates": {"°C": [100, 200, 300, 400], "log10_rate_constant_cm3_per_molecule_and_s": {"ωB97M-V": [-16.7, -16.0, -15.5, -15.1], "PW6B95-D3(BJ)": [-15.5, -15.0, -14.7, -14.4], "PBE0-D3(BJ)": [-16.2, -15.6, -15.1, -14.8], "r²SCAN-D4": [-16.1, -15.5, -15.1, -14.7], "CCSD(T)": [-17.6, -16.7, -16.0, -15.6], "range": [2.1, 1.7, 1.3, 1.2]}, "ωB97M-V_log10_chance_per_collision": [-7.4, -6.7, -6.2, -5.9], "ωB97M-V_limited_at_300_°C_by": "a saddle", "ωB97M-V_tunnelling_factor_at_the_highest_saddle": [1.0, 1.0, 1.0, 1.0]}, "doubts": ["An open 5d shell has strong spin–orbit coupling, which is left out, and can move these energies by tens of kJ/mol.", "Some of these results are doubtful; see the notes after them."], "notes_on_the_results": {"doubts": ["DFT didn't confirm the potential's lowest saddle for a stage of the doublet path, so the one given is from its next, which was up to 39 kJ/mol higher."]}, "run_times": ["search over shapes, conformers and spins, with the learned potential OrbMol-v2, 4 runs (4 to 6 atoms): 12 to 24 s each on 4 vCPUs (AMD EPYC, Intel Xeon).", "ωB97X-D3(BJ) relaxations and vibrations, and single points in four functionals, in PySCF (6 atoms): 185 s on 8 vCPUs (AMD EPYC).", "ωB97X-D3(BJ) relaxations and vibrations, and single points in four functionals, in PySCF, 2 runs (4 to 5 atoms): 22 to 30 s each on 4 vCPUs (AMD EPYC).", "ωB97X-D3(BJ) relaxations and vibrations, and single points in four functionals, in PySCF (5 atoms): 508 s on 16 vCPUs (AMD EPYC).", "search for a reaction's path, with the learned potential OrbMol-v2, 2 runs (10 atoms): 280 to 645 s each on 16 vCPUs (AMD EPYC, Intel Xeon).", "ωB97X-D3(BJ) saddle search and vibrations, and single points in four functionals, in PySCF (10 atoms): 8,409 s on 8 vCPUs (AMD EPYC).", "ωB97X-D3(BJ) relaxation of a complex, its vibrations, and single points in four functionals, in PySCF, 2 runs (10 atoms): 1,102 to 1,282 s each on 8 vCPUs (AMD EPYC).", "CCSD(T) in a triple-zeta basis, and MP2 in that and a quadruple-zeta one, in PySCF (10 atoms): 6,930 s on 32 vCPUs (Intel Xeon).", "CCSD(T) in a triple-zeta basis, and MP2 in that and a quadruple-zeta one, in PySCF, 2 runs (5 to 6 atoms): 486 to 1,040 s each on 8 vCPUs (AMD EPYC).", "CCSD(T) in a triple-zeta basis, and MP2 in that and a quadruple-zeta one, in PySCF, 2 runs (4 to 5 atoms): 16 to 18 s each on 4 vCPUs (AMD EPYC)."]}